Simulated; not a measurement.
{"formula": "Gd5In3O", "space_group": "I4/mcm", "property": "phonon spectrum", "method": {"name": "harmonic phonons by finite displacements in r²SCAN", "program": "The DFT code for the forces and phonopy 4.13 for the interpolation, with our own scripts for the force constants and sums", "known_error": "In our tests on crystals that r²SCAN makes magnetic metals, the highest optical frequency at Γ, without any longitudinal shift, was typically 4% from the measured one and at worst 19% (12 crystals), but it gave a stable ferromagnet (hcp Co) a large imaginary mode in two programs."}, "notes": ["The force constants are from frozen waves at 4 distinct wavevectors, on a superlattice that is at least 16 Å across.", "The k-mesh stands for a supercell 44 Å across, and not the 48 or more that we aim at in a metal, to keep within our limits on one calculation's memory and time.", "Its magnetic state has less symmetry than its space group, as has any distortion that comes with it, which can split modes, and where it makes two kinds of one named point, the softer is listed.", "The electrons are smeared by 0.15 eV, which weakens any anomaly that comes from the Fermi surface.", "The sums over the modes are given whether or not the crystal survives to each temperature, and leave out anharmonicity, thermal expansion, the electrons' part and the spins' part.", "The k-points can move a metal's low modes far: in our tests a denser mesh raised one by half in one metal, and made a large imaginary one real in another.", "An instability that the Fermi surface causes between the calculated wavevectors could be missed, as could a weak one to a uniform strain.", "The Debye temperature is that of a Debye spectrum with the same mean frequency, and can lie far from the usual one, which rests on the sound waves.", "The dispersion's lines are in the reciprocal axes of the conventional cell, and run from Γ up to the wave that doubles the primitive cell. A point with * is interpolated, which is least sure for the lowest branches, and can make a real mode imaginary.", "Wavevectors q are in the reciprocal axes of the conventional cell.", "The remaining notes are on the crystal's structure and ground state.", "r²SCAN can choose the wrong magnetic order in a metal."], "caution": "The crystal's structure or ground state is in some doubt; see the notes after the results.", "values": {"has_imaginary_modes": false, "highest_frequency_cm-1": 385, "optical_frequencies_at_gamma_cm-1": [44, 50, 50, 55, 56, 56, 57, 62, 74, 75, 76, 76, 78, 78, 78, 81, 84, 87, 87, 90, 90, 91, 97, 97, 98, 106, 106, 106, 109, 109, 111, 111, 112, 112, 112, 116, 116, 121, 122, 131, 134, 134, 135, 160, 164, 348, 348, 357, 357, 378, 385], "frequencies_at_zone_boundary_cm-1": {"q = (0, 0, 1)": [29, 44, 44, 51, 51, 51, 53, 53, 66, 66, 72, 72, 72, 73, 73, 73, 78, 82, 84, 84, 85, 86, 86, 88, 90, 92, 92, 93, 101, 101, 102, 102, 105, 105, 110, 113, 113, 113, 116, 116, 130, 132, 132, 135, 135, 137, 160, 164, 348, 348, 357, 357, 382, 385], "q = (1/2, 0, 1/2)": [35, 36, 44, 44, 47, 48, 60, 60, 65, 65, 68, 68, 73, 74, 76, 76, 78, 79, 82, 82, 83, 84, 88, 88, 92, 92, 98, 98, 100, 101, 103, 104, 107, 107, 108, 109, 114, 114, 122, 122, 127, 127, 131, 132, 137, 138, 160, 160, 352, 353, 354, 356, 383, 383], "q = (1/2, 1/2, 0)": [38, 43, 49, 50, 52, 56, 59, 61, 62, 63, 66, 67, 67, 67, 72, 76, 76, 77, 78, 82, 85, 86, 89, 92, 94, 95, 95, 98, 102, 102, 104, 104, 104, 107, 109, 109, 111, 116, 122, 124, 125, 128, 128, 130, 133, 139, 159, 160, 348, 350, 357, 362, 381, 384]}, "dispersion_cm-1": {"(ζ, 0, 0)": {"ζ = 0": [0, 0, 0, 44, 50, 50, 55, 56, 56, 57, 62, 74, 75, 76, 76, 78, 78, 78, 81, 84, 87, 87, 90, 90, 91, 97, 97, 98, 106, 107, 107, 109, 109, 111, 111, 112, 112, 112, 116, 116, 121, 122, 131, 134, 134, 135, 160, 164, 348, 348, 357, 357, 378, 385], "ζ = 1/2*": [37, 38, 39, 46, 50, 51, 57, 58, 60, 63, 70, 71, 72, 73, 76, 76, 78, 78, 80, 82, 83, 85, 90, 91, 92, 94, 97, 98, 99, 101, 103, 104, 104, 105, 108, 110, 113, 115, 122, 122, 127, 129, 130, 131, 137, 138, 160, 160, 352, 353, 355, 355, 381, 385], "ζ = 1": [29, 44, 44, 51, 51, 51, 53, 53, 66, 66, 72, 72, 72, 73, 73, 73, 78, 82, 84, 84, 85, 86, 86, 88, 90, 92, 92, 93, 101, 101, 102, 102, 105, 105, 110, 113, 113, 113, 116, 116, 130, 132, 132, 135, 135, 137, 160, 164, 348, 348, 357, 357, 382, 385]}, "(ζ, ζ, 0)": {"ζ = 0": [0, 0, 0, 44, 50, 50, 55, 56, 56, 57, 62, 74, 75, 76, 76, 78, 78, 78, 81, 84, 87, 87, 90, 90, 91, 97, 97, 98, 106, 107, 107, 109, 109, 111, 111, 112, 112, 112, 116, 116, 121, 122, 131, 134, 134, 135, 160, 164, 348, 348, 357, 357, 378, 385], "ζ = 1/4*": [31, 32, 39, 45, 50, 52, 53, 58, 60, 61, 65, 68, 70, 70, 74, 76, 78, 79, 81, 82, 83, 86, 90, 92, 92, 98, 100, 100, 100, 102, 104, 106, 107, 108, 110, 111, 112, 113, 117, 124, 124, 127, 127, 132, 135, 138, 160, 161, 348, 353, 354, 359, 380, 385], "ζ = 1/2": [38, 43, 49, 50, 52, 56, 59, 61, 62, 63, 66, 67, 67, 67, 72, 76, 76, 77, 78, 82, 85, 86, 89, 92, 94, 95, 95, 98, 102, 102, 104, 104, 104, 107, 109, 109, 111, 116, 122, 124, 125, 128, 128, 130, 133, 139, 159, 160, 348, 350, 357, 362, 381, 384]}, "(0, 0, ζ)": {"ζ = 0": [0, 0, 0, 44, 50, 50, 55, 56, 56, 57, 62, 74, 75, 76, 76, 78, 78, 78, 81, 84, 87, 87, 90, 90, 91, 97, 97, 98, 106, 107, 107, 109, 109, 111, 111, 112, 112, 112, 116, 116, 121, 122, 131, 134, 134, 135, 160, 164, 348, 348, 357, 357, 378, 385], "ζ = 1/2*": [26, 27, 35, 36, 50, 50, 57, 58, 60, 62, 63, 71, 72, 73, 77, 77, 78, 80, 82, 85, 86, 87, 90, 90, 91, 91, 99, 100, 100, 102, 104, 105, 106, 107, 111, 112, 113, 113, 116, 117, 126, 127, 133, 135, 135, 135, 162, 162, 348, 348, 357, 357, 382, 384], "ζ = 1": [29, 44, 44, 51, 51, 51, 53, 53, 66, 66, 72, 72, 72, 73, 73, 73, 78, 82, 84, 84, 85, 86, 86, 88, 90, 92, 92, 93, 101, 101, 102, 102, 105, 105, 110, 113, 113, 113, 116, 116, 130, 132, 132, 135, 135, 137, 160, 164, 348, 348, 357, 357, 382, 385]}}, "density_of_states": {"bin_width_cm-1": 20, "percent_of_modes": [0, 4, 11, 18, 19, 19, 13, 1, 2, 0, 0, 0, 0, 0, 0, 0, 0, 7, 1, 3]}, "mean_frequency_cm-1": 122, "mean_frequency_by_element_cm-1": {"Gd": 90, "In": 99, "O": 353}, "debye_temperature_of_the_mean_frequency_K": 234, "widest_gap_cm-1": 184, "branch_groups": [{"branches": 46, "range_cm-1": [0, 139], "kinetic_energy_percent": {"Gd": 61, "In": 39}}, {"branches": 2, "range_cm-1": [159, 164], "kinetic_energy_percent": {"Gd": 96}}, {"branches": 4, "range_cm-1": [348, 362], "kinetic_energy_percent": {"O": 96}}, {"branches": 2, "range_cm-1": [378, 385], "kinetic_energy_percent": {"O": 97}}], "zero_point_energy_meV_per_atom": 22.7, "vibrational_free_energy_meV_per_atom": {"50 K": 21, "100 K": 14, "200 K": -14, "298 K": -54, "600 K": -219, "1000 K": -499}, "vibrational_entropy_J_per_K_mol_atoms": {"50 K": 7.8, "100 K": 19.2, "200 K": 34.1, "298 K": 43.4, "600 K": 60.5, "1000 K": 73.1}, "isochoric_heat_capacity_J_per_K_mol_atoms": {"50 K": 12.9, "100 K": 19.4, "200 K": 22.9, "298 K": 23.9, "600 K": 24.7, "1000 K": 24.8}, "isochoric_specific_heat_at_298_K_J_per_g_K": 0.188, "mean_on_site_force_constant_N_per_m": {"Gd": 89, "In": 70, "O": 120}, "rms_displacement_along_one_axis_at_298_K_Å": {"Gd": 0.101, "In": 0.097, "O": 0.095}, "rms_displacement_along_one_axis_at_0_K_Å": {"Gd": 0.038, "In": 0.041, "O": 0.058}, "rms_displacement_by_axis_at_298_K_Å": {"Gd": {"c": 0.107, "perpendicular to c": 0.097}, "In": {"c": 0.102, "perpendicular to c": 0.095}, "O": {"c": 0.091, "perpendicular to c": 0.097}}}, "structure": {"cell": {"a": 8.217, "c": 14.377}, "sites": [["Gd", "4c", 0, 0, 0], ["Gd", "16l", 0.1541, 0.6541, 0.155], ["In", "4a", 0, 0, 0.25], ["In", "8h", 0.3677, 0.8677, 0], ["O", "4b", 0, 0.5, 0.25]], "relaxed_in": "r²SCAN", "starting_structure": "a guess, made by putting other elements into another crystal's structure, and relaxing or resizing it with learned potentials"}, "ground_state": {"method": "r²SCAN", "program": "dft", "energy_above_hull_meV_per_atom": 0, "magnetic_order": "antiferromagnetic"}, "notes_on_the_results": {"notes": ["The zone's boundary is listed only where a wave doubles the cell. The softest mode there has 99% of its kinetic energy on Gd. Gd moves furthest.", "The forces are those of its calculated antiferromagnetic order at 0 K.", "The remaining notes are on the crystal's structure and ground state.", "In its magnetic order, a distortion shifts atoms by up to 0.01 Å, which is averaged out in the structure that is given."]}, "run_times": {"this_property": ["r²SCAN single point, 69 runs (spin-polarised): from 1.9 min (36 atoms, 64 k-points) to 19 min (72 atoms, 32 k-points) on 16 vCPUs, summing to 9.4 h.", "phonopy, phonon spectrum and thermal properties from given force constants (18 atoms): 1 s on 4 vCPUs (AMD EPYC).", "phonopy, phonon density of states from given force constants (18 atoms): 1 s on 4 vCPUs (AMD EPYC).", "phonopy, phonon dispersion from given force constants (18 atoms): 2 s on 4 vCPUs (AMD EPYC).", "Together these used 150 vCPU-hours."]}}